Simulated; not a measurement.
{"series": "Adsorption of HCOOH on the bare nonpolar faces of hexagonal semiconductors", "what_changes": "the compound", "about": "These values are gathered from the members' own records, and the series may have further members that aren't given here. A pair of members is compared in the methods that have both. The methods disagree on it if two put it in opposite orders, each by more than any stated margin, and it's otherwise too close to tell if one is within that margin. Signs are counted likewise. A percentage is null where the mean size is within the margin. Agreement between methods doesn't show that they're right.", "quantities": [{"quantity": "adsorption energy, in eV", "methods_and_checks": ["Plane-wave PAW DFT, with one adsorbate in a periodic slab's cell. A learned potential proposed the poses, r²SCAN+rVV10 relaxed the best, and the other functionals took its lowest structure, which they relaxed again on metals and left as it was elsewhere, so another form may be lower in them. Each value is for the lowest structure found in which the adsorbate stays whole, counted from the clean slab and the free adsorbate, and is negative for binding. A member that reacted in every start, or in effect in its lowest structure, is missing. Reactions weren't searched for and no barrier was calculated, so a member with no remark on a lower product may be only metastable too. Members can also differ in their cell, as each one's coverage shows, and unlike surfaces in their slab's thickness and in how fully they're ended."], "members": [{"member": "bare AlN(10-10)", "note": "1.1 per nm²; O bonded to the surface's Al at 1.76 Å, hydrogen-bonded; the search also met a lower product of a reaction, at -4.68 eV in r²SCAN+rVV10; its class is unchecked against measurements", "r²SCAN+rVV10": -2.48, "rev-vdW-DF2": -2.24, "RPBE-D3": -2.06, "HSE06-D3": -2.57, "ωB97M-V": -2.52}, {"member": "bare GaN(10-10)", "note": "1.0 per nm²; O bonded to the surface's Ga at 1.85 Å, hydrogen-bonded; the search also met a lower product of a reaction, at -3.65 eV in r²SCAN+rVV10; its class is unchecked against measurements", "r²SCAN+rVV10": -1.79, "rev-vdW-DF2": -1.52, "RPBE-D3": -1.34, "HSE06-D3": -1.87, "ωB97M-V": -1.86}, {"member": "bare wurtzite ZnO(10-10)", "note": "0.7 per nm²; C bonded to the surface's O at 1.47 Å, hydrogen-bonded; the search also met a lower product of a reaction, at -2.40 eV in r²SCAN+rVV10", "r²SCAN+rVV10": -1.12, "rev-vdW-DF2": -0.86, "RPBE-D3": -0.79, "HSE06-D3": -1.04, "ωB97M-V": -1.14}], "agreement": {"margin": 0.05, "all methods": {"on_each_member's_sign": {"agree": 3, "disagree": 0}, "on_each_pair's_order": {"agree": 3, "disagree": 0}}, "rev-vdW-DF2 against r²SCAN+rVV10": {"on_each_member's_sign": {"agree": 3, "disagree": 0}, "on_each_pair's_order": {"agree": 3, "disagree": 0}, "mean_difference": 0.257, "mean_absolute_difference_as_percent_of_the_mean_size": 14.3, "mean_absolute_difference_in_changes_between_members_as_percent_of_their_mean_size": 2.2}, "RPBE-D3 against r²SCAN+rVV10": {"on_each_member's_sign": {"agree": 3, "disagree": 0}, "on_each_pair's_order": {"agree": 3, "disagree": 0}, "mean_difference": 0.4, "mean_absolute_difference_as_percent_of_the_mean_size": 22.3, "mean_absolute_difference_in_changes_between_members_as_percent_of_their_mean_size": 8.8}, "HSE06-D3 against r²SCAN+rVV10": {"on_each_member's_sign": {"agree": 3, "disagree": 0}, "on_each_pair's_order": {"agree": 3, "disagree": 0}, "mean_difference": -0.03, "mean_absolute_difference_as_percent_of_the_mean_size": 4.6, "mean_absolute_difference_in_changes_between_members_as_percent_of_their_mean_size": 12.5}, "ωB97M-V against r²SCAN+rVV10": {"on_each_member's_sign": {"agree": 3, "disagree": 0}, "on_each_pair's_order": {"agree": 3, "disagree": 0}, "mean_difference": -0.0433, "mean_absolute_difference_as_percent_of_the_mean_size": 2.4, "mean_absolute_difference_in_changes_between_members_as_percent_of_their_mean_size": 3.7}}}]}